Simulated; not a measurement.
{"formula": "Sn(AsO4)(OH)", "space_group": "P-1", "property": "band gap", "method": {"name": "HSE06, without phonons or spin–orbit coupling, but for the values that name the coupling", "program": "dft", "known_error": "In our tests on crystals other than halides to which it gave 4 to 6 eV, HSE06 missed 14 measured band gaps by 0.4 eV on average, nearly always too narrow, and 28 edges of absorption by as much, either way."}, "notes": ["The change that spin–orbit coupling makes to the gap is from HSE06 made self-consistent with it."], "structure": {"cell": {"a": 5.47, "b": 5.487, "c": 7.609, "alpha": 105.29, "beta": 107.97, "gamma": 101.58}, "sites": [["Sn", "1a", 0, 0, 0], ["Sn", "1b", 0, 0, 0.5], ["H", "2i", 0.3116, 0.9364, 0.3057], ["As", "2i", 0.3199, 0.6748, 0.7623], ["O", "2i", 0.0899, 0.6761, 0.866], ["O", "2i", 0.1209, 0.9276, 0.2637], ["O", "2i", 0.2482, 0.3772, 0.5927], ["O", "2i", 0.3276, 0.9044, 0.6481], ["O", "2i", 0.3721, 0.2435, 0.0621]], "relaxed_in": "r²SCAN", "starting_structure": "a guess, made by putting other elements into another crystal's structure, and relaxing or resizing it with learned potentials"}, "values": {"band_gap_eV": 4.52, "gap_type": "direct", "valence_top_at": "Γ", "conduction_bottom_at": "Γ", "least_direct_gap_eV": 4.52, "band_gap_with_spin_orbit_eV": 4.52, "least_direct_gap_with_spin_orbit_eV": 4.52}, "ground_state": {"method": "r²SCAN", "program": "dft", "energy_above_hull_meV_per_atom": 0, "band_gap_eV": 3.35, "band_gap_with_spin_orbit_eV": 3.35, "magnetic_order": "none"}, "run_times": {"this_property": ["HSE06 single point with band energies (16 atoms, 36 k-points, bands at 6 k-points): 10 s on 16 vCPUs (AMD EPYC).", "HSE06 single point (16 atoms, 18 k-points): 6 s on 16 vCPUs (AMD EPYC).", "HSE06+SOC single point (16 atoms, 18 k-points): 32 s on 16 vCPUs (AMD EPYC).", "Together these used 13 vCPU-minutes."]}}